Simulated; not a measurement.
{"formula": "La5AsTe5", "space_group": "C2/m", "property": "Bader charges", "method": {"name": "r²SCAN+rVV10, with Bader's analysis of the density", "program": "our DFT code", "known_error": "In our tests on over 100 crystals, our DFT code's and VASP's mean charges of an element differed by 0.01 e in the median, and by about 0.3 e at most, in perchlorates, where our DFT code's match a calculation with all the electrons."}, "notes": ["Sites are numbered by element in the order of the structure's list, and are given only where an element's atoms differ by 0.05 e or more.", "A Bader charge is not an oxidation state: in a salt it's usually smaller, and in an alloy it also counts how the atoms share the space.", "Our own script averages the atoms' charges, and gives any maximum of the density on a bond between two like atoms of a non-metal or metalloid to those atoms.", "Electrons between the atoms, as in an electride, count as an atom's unless the density has a maximum there.", "The values leave out spin–orbit coupling."], "values": {"mean_charges_e": {"La": 1.63, "As": -1.82, "Te": -1.27}, "charges_of_unlike_sites_e": {"Te1": -1.2, "Te2": -1.28, "Te3": -1.29}, "mean_basin_volumes_Å3": {"La": 24.0, "As": 37.9, "Te": 46.4}}, "structure": {"cell": {"a": 14.337, "b": 6.398, "c": 9, "beta": 108.57}, "sites": [["La", "2a", 0, 0, 0], ["La", "4i", 0.3415, 0, 0.6775], ["La", "4i", 0.3424, 0, 0.1629], ["As", "2b", 0, 0.5, 0], ["Te", "2d", 0, 0.5, 0.5], ["Te", "4i", 0.1696, 0, 0.3358], ["Te", "4i", 0.1646, 0, 0.827]], "relaxed_in": "r²SCAN+rVV10", "starting_structure": "a guess, made by putting other elements into a known structure and scaling its cell"}, "ground_state": {"method": "r²SCAN+rVV10", "program": "our DFT code", "energy_above_hull_meV_per_atom": 39, "magnetic_order": "none"}, "run_times": {"this_property": ["Our DFT code, r²SCAN+rVV10 single point with Bader charges (11 atoms, 240 k-points): 35 s on 16 vCPUs (AMD EPYC)."]}}